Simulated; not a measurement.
{"property": "segregation of a dopant, solute or vacancy to a planar fault", "host": "GaN", "host_structure": "wurtzite", "fault": "prismatic stacking fault on (1 1 -2 0), with a shift of 1/2[1 -1 0 1]", "guest": "Sb on a site of N, neutral", "series": ["Guests on sites of N at the prismatic stacking fault on (1 1 -2 0), with a shift of 1/2[1 -1 0 1] in wurtzite GaN"], "definition": "A segregation energy is that of the cell with the guest at a site, less that with it at the reference, 12.0 Å from the fault's middle. A negative one means that the fault binds the guest. The record is for this charge alone, which needn't be the stable one.", "method": "r²SCAN, with plane waves and PAW, in a fixed periodic cell of 240 sites, in which the faults lie 24 Å apart and the guest 10.4 Å from its images. The learned potential PET-MAD, which knows no charge, relaxed 24 starts, with the guest or its neighbours pushed off each site. r²SCAN relaxed every atom, from each ideal site and from a form off it, shaken and without symmetry. The plane waves faded out smoothly about a cutoff of 510 eV, with Gaussian smearing of 0.01 eV, and energies are taken to zero width. The k-mesh was 2×2×1, shifted off Γ. The DFT code's search for lower electronic states ran on each final structure, and included magnetic ones. HSE06 and PBEsol repeated the main sites as single points on r²SCAN's structures, at 480 and 480 eV. The structures were scaled by 1.000 for PBEsol, which brings the pure host to that functional's own volume. There is no spin–orbit coupling, and no vibration or temperature. Neighbours are listed out to 2.37 Å, or to 1.22 times the nearest one's distance if that is more.", "known_errors": "No segregation energy has been checked against a measurement. Wider or longer cells moved ten guests' energies by 0.003 eV (3%) on average, and at most by 0.019. A search with about three times the starts, and harder shakes, changed one of 32 cases drawn at random by over 0.01 eV: an interstitial H, by 0.08. None of those guests had a lone pair.", "segregation_energy_on_the_site_nearest_the_fault's_middle_eV": {"r2SCAN": -1.001, "HSE06": -0.965, "PBEsol": -1.012}, "agreement": "The methods agree on the sign. They span 0.047, or 5% of their mean size.", "sites": [{"height_ang": -0.92, "segregation_energy_eV": {"r2SCAN": -1.001, "HSE06": -0.965, "PBEsol": -1.012}, "r2SCAN": {"without_the_guest": {"neighbours_ang": "1 Ga at 1.902, 1 Ga at 1.942, 1 Ga at 1.960, 1 Ga at 2.017", "bader_charge_e": -1.67}, "neighbours_ang": "1 Ga at 2.392, 1 Ga at 2.397, 1 Ga at 2.440, 1 Ga at 2.715", "move_off_the_site_ang": 0.8, "bader_charge_e": -0.72, "gap_on_a_mesh_that_misses_the_band_edges_eV": 2.37}}, {"height_ang": -2.49, "segregation_energy_eV": {"r2SCAN": 0.204, "HSE06": 0.23, "PBEsol": 0.215}, "r2SCAN": {"without_the_guest": {"neighbours_ang": "1 Ga at 1.914, 1 Ga at 1.936, 2 Ga at 1.947", "bader_charge_e": -1.66}, "neighbours_ang": "1 Ga at 2.338, 2 Ga at 2.369, 1 Ga at 2.386", "move_off_the_site_ang": 0.08, "bader_charge_e": -0.65, "gap_on_a_mesh_that_misses_the_band_edges_eV": 2.45}}, {"height_ang": -4.07, "segregation_energy_eV": {"r2SCAN": -0.013}, "r2SCAN": {"without_the_guest": {"neighbours_ang": "2 Ga at 1.944, 2 Ga at 1.953", "bader_charge_e": -1.67}, "neighbours_ang": "2 Ga at 2.374, 2 Ga at 2.385", "move_off_the_site_ang": 0.06, "bader_charge_e": -0.72, "gap_on_a_mesh_that_misses_the_band_edges_eV": 2.53}}, {"height_ang": -5.66, "segregation_energy_eV": {"r2SCAN": -0.025}, "r2SCAN": {"without_the_guest": {"neighbours_ang": "3 Ga at 1.946, 1 Ga at 1.954", "bader_charge_e": -1.67}, "neighbours_ang": "3 Ga at 2.376, 1 Ga at 2.384", "move_off_the_site_ang": 0.06, "bader_charge_e": -0.71, "gap_on_a_mesh_that_misses_the_band_edges_eV": 2.58}}, {"height_ang": -10.44, "segregation_energy_eV": {"r2SCAN": 0.002}, "r2SCAN": {"without_the_guest": {"neighbours_ang": "3 Ga at 1.946, 1 Ga at 1.953", "bader_charge_e": -1.67}, "neighbours_ang": "3 Ga at 2.375, 1 Ga at 2.384", "move_off_the_site_ang": 0.06, "bader_charge_e": -0.71, "gap_on_a_mesh_that_misses_the_band_edges_eV": 2.58}}, {"height_ang": 12.03, "role": "the reference", "stands_at_eV": 0.0, "r2SCAN": {"without_the_guest": {"neighbours_ang": "3 Ga at 1.946, 1 Ga at 1.953", "bader_charge_e": -1.67}, "neighbours_ang": "3 Ga at 2.375, 1 Ga at 2.384", "move_off_the_site_ang": 0.06, "bader_charge_e": -0.71, "gap_on_a_mesh_that_misses_the_band_edges_eV": 2.58}}], "relaxation_volume_at_the_reference_from_the_cell's_pressure_r2SCAN_ang3": 24.4, "clean_fault_r2SCAN": {"energy_mJ_per_m2": 1021, "expansion_along_the_normal_ang": 0.185, "volume_for_each_site_ang3": 11.47}, "perfect_crystal_r2SCAN": {"space_group": "P6_3mc (186)", "unstrained_cell_to_which_the_indices_refer": {"a_ang": 3.184, "b_ang": 3.184, "c_ang": 5.184, "alpha": 90.0, "beta": 90.0, "gamma": 120.0}, "bulk_modulus_at_fixed_shape_and_sites_GPa": 197, "unstrained_gap_eV": 2.37}, "structures_r2SCAN": {"about": "The atoms are those nearest the guest, in Å from it, with z along the fault's normal.", "cell_ang": [[10.369, 0.0, 0.0], [0.0, 11.029, 0.0], [-2.592, 0.0, 24.063]], "at_a_height_of_-0.92_ang": ["Sb 0.000 0.000 0.000", "Ga -0.856 -1.007 1.994", "Ga -0.827 0.331 -2.226", "Ga 2.301 -0.760 -0.290", "Ga -0.697 -2.611 -0.261", "Ga -0.665 2.840 -0.339", "N -0.037 2.125 -2.057", "N -0.032 -2.777 1.606", "N -0.040 2.857 1.572", "N 2.698 -0.823 1.648", "N 2.675 0.157 -1.947", "N -0.032 0.084 3.317", "N -2.750 -0.851 1.669", "Ga -3.226 -0.780 -0.289", "Ga 1.912 1.957 -1.904", "N -2.733 0.150 -1.949"], "at_the_reference": ["Sb 0.000 0.000 0.000", "Ga -0.830 1.099 1.935", "Ga -0.830 1.099 -1.935", "Ga -0.828 -2.226 0.000", "Ga 2.384 -0.006 0.001", "Ga -3.218 -0.006 0.000", "N 2.679 0.951 -1.667", "N 2.679 0.951 1.668", "N 2.678 -1.927 0.000", "N -0.053 2.857 1.684", "N -0.053 2.857 -1.683", "N -0.052 -2.879 -1.654", "N -0.052 -2.879 1.654", "N -0.052 0.009 -3.334", "N -0.052 0.010 3.334", "N -2.751 0.952 1.671", "N -2.751 0.952 -1.672", "N -2.750 -1.931 0.000"]}, "run_times": ["r²SCAN relaxation of the perfect crystal, in the DFT code (4 atoms): 12 s on 8 vCPUs (AMD EPYC).", "a search of a boundary's structures on the learned potential PET-MAD (60 atoms): 46 s on 16 vCPUs (AMD EPYC).", "r²SCAN relaxation of a fault, with single points of it and of the perfect crystal, in the DFT code (60 atoms): 368 s on 16 vCPUs (AMD EPYC).", "a search of a guest's sites and forms on the learned potential PET-MAD (240 atoms): 201 s on 16 vCPUs (AMD EPYC).", "r²SCAN runs of the wide cell without a guest, in the DFT code, 2 runs (240 atoms): 36 to 142 s each on 16 vCPUs (AMD EPYC, Intel Xeon).", "r²SCAN relaxation and single point of a guest at one site, in the DFT code, 12 runs (240 atoms): 404 to 1,518 s each on 16 vCPUs (AMD EPYC, Intel Xeon).", "HSE06 single points on r²SCAN's structures, in the DFT code (240 atoms): 4,686 s on 32 vCPUs (AMD EPYC 9755).", "PBEsol search for the perfect crystal's volume, in the DFT code (4 atoms): 4 s on 8 vCPUs (AMD EPYC).", "PBEsol single points on r²SCAN's structures, in the DFT code, 3 runs (240 atoms): 204 to 440 s each on 16 vCPUs (AMD EPYC, Intel Xeon)."]}